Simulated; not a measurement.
{"series": "The 180° wall on (10-10), the zigzag inversion boundary IDB*, in GaN, on its own relaxed lattice, with a defect at (0.333, 0.667, 0) and (−0.333, 0.333, −0.5) of the non-polar parent's cell, in a supercell of 216 sites", "what_changes": "the defect", "about": "These values are gathered from the members' own records, and the series may have further members that aren't given here. A pair of members is compared in the methods that have both. The methods disagree on it if two put it in opposite orders, each by more than any stated margin, and it's otherwise too close to tell if one is within that margin. Signs are counted likewise. A percentage is null where the mean size is within the margin. Agreement between methods doesn't show that they're right.", "quantities": [{"quantity": "the defect's binding energy to the wall, in eV", "methods_and_checks": ["Plane-wave PAW DFT at 0 K in the DFT code. The structures are r²SCAN+rVV10's, and the other methods are single points on those, scaled to their own lattices. No measured binding energy was found. In cells of 1.5 to 2.25 times the area, those of 54 cases in wurtzites changed on average by 7% of their mean size (one more took another form), three in PbTiO₃ by 27% and nine in HfO₂ by 23%."], "members": [{"member": "B in place of Ga paired with Sc in place of Ga, neutral", "r²SCAN+rVV10": 0.204, "r²SCAN": 0.202, "PBEsol": 0.2, "LDA": 0.206, "HSE06": 0.2}, {"member": "Mg in place of Ga paired with Hf in place of Ga, neutral", "note": "The lowest place is at an end of the range, so a deeper one may lie beyond it.", "r²SCAN+rVV10": 0.106, "r²SCAN": 0.106, "PBEsol": 0.104, "LDA": 0.104, "HSE06": 0.105}, {"member": "Sc in place of Ga paired with Sc in place of Ga, neutral", "r²SCAN+rVV10": 0.237, "r²SCAN": 0.222, "PBEsol": 0.225, "LDA": 0.257, "HSE06": 0.219}], "agreement": {"margin": 0.02, "all methods": {"on_each_member's_sign": {"agree": 3, "disagree": 0}, "on_each_pair's_order": {"agree": 2, "disagree": 0, "too_close_to_tell": 1}}, "r²SCAN against r²SCAN+rVV10": {"on_each_member's_sign": {"agree": 3, "disagree": 0}, "on_each_pair's_order": {"agree": 2, "disagree": 0, "too_close_to_tell": 1}, "mean_difference": -0.00567, "mean_absolute_difference_as_percent_of_the_mean_size": 3.1, "mean_absolute_difference_in_changes_between_members_as_percent_of_their_mean_size": 11.5}, "PBEsol against r²SCAN+rVV10": {"on_each_member's_sign": {"agree": 3, "disagree": 0}, "on_each_pair's_order": {"agree": 3, "disagree": 0}, "mean_difference": -0.006, "mean_absolute_difference_as_percent_of_the_mean_size": 3.3, "mean_absolute_difference_in_changes_between_members_as_percent_of_their_mean_size": 7.6}, "LDA against r²SCAN+rVV10": {"on_each_member's_sign": {"agree": 3, "disagree": 0}, "on_each_pair's_order": {"agree": 3, "disagree": 0}, "mean_difference": 0.00667, "mean_absolute_difference_as_percent_of_the_mean_size": 4.4, "mean_absolute_difference_in_changes_between_members_as_percent_of_their_mean_size": 16.8}, "HSE06 against r²SCAN+rVV10": {"on_each_member's_sign": {"agree": 3, "disagree": 0}, "on_each_pair's_order": {"agree": 2, "disagree": 0, "too_close_to_tell": 1}, "mean_difference": -0.00767, "mean_absolute_difference_as_percent_of_the_mean_size": 4.2, "mean_absolute_difference_in_changes_between_members_as_percent_of_their_mean_size": 13.0}}}, {"quantity": "the highest climb to pass the defect, in the harder direction, less the clean wall's barrier, in eV", "methods_and_checks": ["Plane-wave PAW DFT at 0 K in the DFT code. The structures are r²SCAN+rVV10's, and the other methods are single points on those, scaled to their own lattices. These barriers are for a periodic cell, and none has been checked against a measurement. In AlN eight defects' effects on one changed by 100% of their mean size, on average, in a cell of twice the area. The wall was held flat, so that all the rows of atoms in one plane reverse together. A wall that moves row by row meets lower barriers."], "members": [{"member": "B in place of Ga paired with Sc in place of Ga, neutral", "r²SCAN+rVV10": 0.284, "r²SCAN": 0.279, "PBEsol": 0.271, "LDA": 0.283, "HSE06": 0.276}, {"member": "Mg in place of Ga paired with Hf in place of Ga, neutral", "note": "The lowest place is at an end of the range, so a deeper one may lie beyond it.", "r²SCAN+rVV10": 0.143, "r²SCAN": 0.142, "PBEsol": 0.143, "LDA": 0.142, "HSE06": 0.144}, {"member": "Sc in place of Ga paired with Sc in place of Ga, neutral", "r²SCAN+rVV10": 0.265, "r²SCAN": 0.248, "PBEsol": 0.25, "LDA": 0.285, "HSE06": 0.245}], "agreement": {"margin": 0.02, "all methods": {"on_each_member's_sign": {"agree": 3, "disagree": 0}, "on_each_pair's_order": {"agree": 2, "disagree": 0, "too_close_to_tell": 1}}, "r²SCAN against r²SCAN+rVV10": {"on_each_member's_sign": {"agree": 3, "disagree": 0}, "on_each_pair's_order": {"agree": 2, "disagree": 0, "too_close_to_tell": 1}, "mean_difference": -0.00767, "mean_absolute_difference_as_percent_of_the_mean_size": 3.3, "mean_absolute_difference_in_changes_between_members_as_percent_of_their_mean_size": 11.3}, "PBEsol against r²SCAN+rVV10": {"on_each_member's_sign": {"agree": 3, "disagree": 0}, "on_each_pair's_order": {"agree": 2, "disagree": 0, "too_close_to_tell": 1}, "mean_difference": -0.00933, "mean_absolute_difference_as_percent_of_the_mean_size": 4.0, "mean_absolute_difference_in_changes_between_members_as_percent_of_their_mean_size": 10.6}, "LDA against r²SCAN+rVV10": {"on_each_member's_sign": {"agree": 3, "disagree": 0}, "on_each_pair's_order": {"agree": 2, "disagree": 0, "too_close_to_tell": 1}, "mean_difference": 0.006, "mean_absolute_difference_as_percent_of_the_mean_size": 3.2, "mean_absolute_difference_in_changes_between_members_as_percent_of_their_mean_size": 14.9}, "HSE06 against r²SCAN+rVV10": {"on_each_member's_sign": {"agree": 3, "disagree": 0}, "on_each_pair's_order": {"agree": 2, "disagree": 0, "too_close_to_tell": 1}, "mean_difference": -0.009, "mean_absolute_difference_as_percent_of_the_mean_size": 4.2, "mean_absolute_difference_in_changes_between_members_as_percent_of_their_mean_size": 14.9}}}]}